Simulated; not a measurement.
{"formula": "MnCr2Te4", "space_group": "Fd-3m", "property": "orbital make-up of the electronic states", "method": {"name": "r²SCAN+rVV10, with Löwdin's projections of the states", "program": "our DFT code", "known_error": "In our tests on 61 crystals, our DFT code and VASP agreed within 0.05 eV on a centre and 1 point on a share nine times in ten, but another choice of orbitals often changes a share by 10 to 60% of itself, and typically moves a centre by 0.1 eV, or by 0.3 for an early metal's d and 0.7 for a metal's p."}, "notes": ["Our DFT code projects the states on free atoms' orbitals, made orthogonal by Löwdin's method, and our own script averages over energy, so counts and shares are approximate.", "A shell's centre is the mean energy of the middle 80% of its filled states, over all its element's atoms, and its marks are the means around their 10% and 90% points. Its count includes its share of the bonds, so a formally empty shell has one too.", "Energies are from the Fermi level, and states are counted down to −12 eV, or −17 for Cr 3d, Te 5s and Te 5p. A shell may have gaps between its marks, so its centre is a mean and needn't be a level. Weight in a distant band can pull a mark far out, and the centre too.", "Densities of states are of both spins, and are converged to about 5%, except beside narrow peaks and in dips. Those at the Fermi level are averaged over about 0.1 eV, so beside a steep edge they take in its tail.", "The rest of the states lies in shells that aren't named, such as most elements' outer s, or in no orbital, as between the atoms. Most metals' empty p shells aren't projected on, so their neighbours' counts and shares take in part of that weight.", "These states are calculated without spin–orbit coupling, which would split Te 5p.", "The remaining notes are on the crystal's structure and ground state.", "r²SCAN+rVV10 can give a metal moments that are too large, or that the real one lacks, and can choose the wrong order."], "caution": "The crystal's structure or ground state is in some doubt; see the notes after the results.", "values": {"filled_shells": {"Mn 3d": {"electrons_per_atom": 5.4, "centre_eV": -4.09, "lower_mark_eV": -5.0, "upper_mark_eV": -2.4}, "Cr 3d": {"electrons_per_atom": 4.8, "centre_eV": -2.72, "lower_mark_eV": -4.5, "upper_mark_eV": -1.8}, "Te 5s": {"electrons_per_atom": 1.8, "centre_eV": -11.67, "lower_mark_eV": -12.5, "upper_mark_eV": -9.8}, "Te 5p": {"electrons_per_atom": 4.6, "centre_eV": -3.27, "lower_mark_eV": -5.2, "upper_mark_eV": -1.5}}, "states_at_the_fermi_level_per_eV_per_atom": 0.072, "mean_states_per_eV_per_atom_in_ranges_from_the_fermi_level": {"−1.5 to 0 eV": 0.24, "−0.3 to 0 eV": 0.061, "0 to 0.3 eV": 0.24, "0 to 1.5 eV": 0.82}, "shares_at_the_fermi_level_percent": {"Te 5p": 45, "Cr 3d": 40, "Te 5s": 6, "Mn 3d": 3, "the rest": 6}, "states_at_the_fermi_level_per_eV_per_atom_of_its_element": {"Mn 3d": 0.013, "Cr 3d": 0.1, "Te 5s": 0.008, "Te 5p": 0.057}}, "structure": {"origin_choice": 2, "cell": {"a": 11.465}, "sites": [["Mn", "8a", 0.125, 0.125, 0.125], ["Cr", "16d", 0.5, 0.5, 0.5], ["Te", "32e", 0.2602, 0.2602, 0.2602]], "relaxed_in": "r²SCAN+rVV10", "starting_structure": "a guess, made by putting other elements into another crystal's structure, and relaxing or resizing it with learned potentials"}, "ground_state": {"method": "r²SCAN+rVV10", "program": "our DFT code", "energy_above_hull_meV_per_atom": 0, "magnetic_order": "ferromagnetic"}, "notes_on_the_results": {"notes": ["Within 1.5 eV of the Fermi level the density of states, per eV and atom and averaged over about 0.1 eV, is highest (1.85) at +1.25 eV. Within 1.5 eV of the Fermi level it is lowest (0.055) at −0.10 eV.", "The remaining notes are on the crystal's structure and ground state.", "The Mn ions lie on a symmetry axis and, by a rough count from the net moment, may have their d level partly filled, and no run started from a Jahn–Teller distortion that alternates from ion to ion. So r²SCAN+rVV10 could have missed a gap that needs such a distortion, or an order of the orbitals or charges.", "The ground state's bands, in r²SCAN+rVV10, touch or overlap only slightly, and that functional can close a real gap.", "Spin–orbit coupling takes the ground state's density of states at the Fermi level from 0.07 to 0.11 per eV per atom."]}, "run_times": {"this_property": ["Our DFT code, r²SCAN+rVV10 single point with density of states (14 atoms, 6×6×6 k-mesh, 10×10×10 k-mesh for the density of states, spin-polarised): 74 s on 16 vCPUs (Intel Xeon)."]}}